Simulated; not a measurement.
{"formula": "Hf5PdSb3", "space_group": "P6_3/mcm", "property": "plasma frequency and Fermi velocity", "method": {"name": "r²SCAN", "program": "The DFT code and BoltzTraP2 26.3.1", "known_error": "In our tests on 28 metals, its plasma frequencies missed the measured ones by 13% in the median and were mostly too high, most of all in the magnets Fe and FeSn, at 1.7 and 2.6 times the measured."}, "notes": ["BoltzTraP2 interpolated the bands from 324 irreducible k-points. The sums over the Fermi surface are at 300 K, without spin–orbit coupling. The plasma frequency is Drude's, unscreened. All electrons are taken to have one mean free path λ, which isn't calculated. Correlations that make electrons heavier are left out."], "values": {"plasma_frequency_eV": 2.69, "rms_fermi_velocity_1e5_m_per_s": 3.15, "resistivity_times_mean_free_path_1e-16_ohm_m2": 24.0, "lowest_plasma_frequency_eV": 1.99, "highest_plasma_frequency_eV": 3.7, "resistivity_times_mean_free_path_along_best_axis_1e-16_ohm_m2": 13.5, "resistivity_times_mean_free_path_along_worst_axis_1e-16_ohm_m2": 39.4}, "structure": {"cell": {"a": 8.621, "c": 5.737}, "sites": [["Hf", "4d", "1/3", "2/3", 0], ["Hf", "6g", 0.2724, 0, 0.25], ["Pd", "2b", 0, 0, 0], ["Sb", "6g", 0.6164, 0, 0.25]], "relaxed_in": "r²SCAN", "starting_structure": "a guess, made by putting other elements into another crystal's structure, and relaxing or resizing it with learned potentials"}, "ground_state": {"method": "r²SCAN", "program": "dft", "energy_above_hull_meV_per_atom": 10, "magnetic_order": "none"}, "notes_on_the_results": {"notes": ["The plasma frequency is 1.99 eV in the ab plane and 3.70 along c, with a root mean square of 2.69. On their own k-mesh, these sums have 0.57 states per eV and atom at the Fermi level.", "The resistivity times λ is 39.4 × 10⁻¹⁶ Ω m² in the ab plane and 13.5 along c, with a harmonic mean of 24.0."]}, "run_times": {"this_property": ["r²SCAN single point with band energies, 7 runs (18 atoms, 175 k-points): from 11 s (bands at 70 k-points) to 2.4 min (bands at 320 k-points) on 16 vCPUs, summing to 7.4 min.", "BoltzTraP2, band interpolation and Boltzmann transport, 4 runs (18 atoms, 10 bands): from 4 s (35 irreducible k-points) to 4 s (324 irreducible k-points) on 4 vCPUs (AMD EPYC), summing to 16 s.", "Together these used 2.0 vCPU-hours."]}}